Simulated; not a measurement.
{"material": "Pnma LaScO₃(100) on Pca2₁ Bi₂MoO₆(100)", "family": "junctions of semiconductors and insulators", "design": {"substrate": "Bi2MoO6", "film": "LaScO3", "fit": 1}, "method": "One abrupt interface between two stoichiometric slabs in vacuum, at 0 K, with the film strained to the substrate. Indices are on the axes of each space group's standard setting. Each crystal was relaxed beforehand in r²SCAN+rVV10 in VASP. The learned potential PET-MAD ranked its faces and endings, and with D3 chose the arrangement, and but for magnetic metals and some other magnets set the film's thinning and inner displacements and each slab's far face, which DFT holds as they are. r²SCAN+rVV10 in our DFT code (PAW, 480 eV, dipole correction) relaxed up to 6 Å on each side of the interface, and the same atoms of each slab alone, for up to three pairs of endings. The values are those of the pair with the highest work of separation less the cost of its two cuts, which is the potential's less what the bare slabs gain in DFT. Band edges are those of the unstrained bulk crystals in HSE06, plus any spin–orbit shift from r²SCAN in VASP, lined up by the atoms' potentials in each slab's middle, and followed to the interface along any field there.", "check_against_measurements": {"summary": "The valence offsets were compared with published measurements on 103 pairs, whatever face was measured, and the conduction offsets on 40, many of them derived from measured gaps. They were 0.91 and 0.93 eV off (root mean square). Half of the valence offsets were within 0.38 eV, but 19 missed by over 1 eV, and the worst by 3.9 eV. Sorted afterwards, those with a face that is said to be made neutral by a partly filled plane, or with a warning of a field, did no better than predicting no change, and those with a gap of over 6 eV were about 1.2 eV off. The work and the dipole are unchecked. About a fifth of the library was added after this comparison: most of its magnets, ordered alloys and semimetals, every crystal of over 24 atoms, and those with Pr, Nd or a noble gas.", "properties": {"valence offset": {"bar": "missed, with a mean error in a change of 0.92 eV, against a bar of 0.35 and 1.76 for predicting no change", "least_change_taken_as_resolved": "0.95 eV"}, "conduction offset": {"bar": "missed, with a mean error in a change of 0.70 eV, against a bar of 0.35 and 1.42 for predicting no change", "least_change_taken_as_resolved": "0.95 eV"}}}, "warnings": ["Only those faces of Bi₂MoO₆ that have small cells were tried, so it may have one of lower energy.", "Nothing tests how far the two crystals would react in time, or whether this interface could be grown. Other faces, endings or oxygen contents can give very different values."], "caution": "Some of these results are doubtful; see the notes after them.", "substrate": {"formula": "Bi2MoO6", "space_group": "Pca2_1", "lattice_lengths_A": [5.474, 16.184, 5.473], "face": "(100)", "cells_in_the_ending": 1, "outer_planes_before_relaxing": "O₃, O at 0.6 Å, Bi₂O₂ at 1.4 Å, Bi₂Mo₂ at 1.7 Å (the cut goes through a plane of O₆, and leaves it partly filled, with O₃)", "on_the_relaxed_bare_face": "each element's outermost atom lies at a depth of 0.0 Å for O, 0.9 Å for Bi and 1.2 Å for Mo", "hse06_gap_eV": 3.05, "r2scan_rvv10_gap_without_spin_orbit_coupling_eV": 2.25, "spin_orbit_coupling_included": true, "bare_ionisation_energy_eV": 7.81, "bare_electron_affinity_eV": 4.77}, "film": {"formula": "LaScO3", "space_group": "Pnma", "lattice_lengths_A": [5.786, 8.083, 5.672], "face": "(100)", "cells_in_the_ending": 1, "outer_planes_before_relaxing": "O₂, LaSc₂O at 1.1 Å, LaO at 1.4 Å, O₂ at 2.4 Å", "on_the_relaxed_bare_face": "each element's outermost atom lies at a depth of 0.0 Å for O, 0.6 Å for La and 0.9 Å for Sc", "note": "The lattice lengths are the unstrained crystal's, and the bare levels the strained film's.", "hse06_gap_eV": 5.84, "r2scan_rvv10_gap_without_spin_orbit_coupling_eV": 4.51, "spin_orbit_coupling_included": true, "bare_ionisation_energy_eV": 6.9, "bare_electron_affinity_eV": 1.06}, "fit": "2 cells of LaScO₃(100) on 1 of Bi₂MoO₆(100), with [001] along [001], in 88.6 Å² and 266 atoms; the film is strained by +0.1% and −3.5% in the plane and +1.6% along its normal", "values": {"valence_offset_eV": 0.02, "conduction_offset_eV": 2.82, "work_of_separation_J_per_m2": 1.62, "shortest_distance_across_A": 2.02, "interface_dipole_eV": -0.89, "alignment": "between types I and II, as the two valence edges are nearly level"}, "standard_errors": {}, "definitions": {"valence_offset_eV": "The film's valence edge less the substrate's.", "conduction_offset_eV": "The film's conduction edge less the substrate's.", "work_of_separation_J_per_m2": "The energy to part the interface into two relaxed slabs, with the film still strained.", "shortest_distance_across_A": "The shortest distance between an atom of the substrate and one of the film.", "interface_dipole_eV": "How far joining raises the film's levels against the substrate's, from where a common vacuum level puts them."}, "search": ["the learned potential PET-MAD, with D3's dispersion, relaxed 48 placings of 3 pairs of endings, and has a work of separation of 1.74 J/m² for this one", "Bi₂MoO₆ ends, before relaxing and in one cell of its face, in O₃, O at 0.6 Å, Bi₂O₂ at 1.4 Å, Bi₂Mo₂ at 1.7 Å (the cut goes through a plane of O₆, and leaves it partly filled, with O₃)", "LaScO₃ ends, before relaxing and in one cell of its face, in O₂, LaSc₂O at 1.1 Å, LaO at 1.4 Å, O₂ at 2.4 Å"], "other_endings": ["in the same DFT with Bi₂MoO₆ ending in another arrangement of the same planes, which ranks 0.08 J/m² behind: valence offset −0.17 eV, conduction offset +2.62 eV, dipole −1.02 eV and work of separation 1.55 J/m², with a bare ionisation energy of 7.75 eV for Bi₂MoO₆ and O–Mo nearest across (its joined cell's furthest atom, of O, moved 1.58 Å; less sure, for a rearranged joined cell)"], "bonding": "shortest distance across 2.02 Å (O–Mo, the film's atom first); contacts within 1.17 times their covalent radii and 0.7 Å of both atoms' shortest: O–Mo 1.1 per nm² at 2.02 Å, Sc–O 4.5 per nm² at 2.10–2.20 Å, O–Bi 2.3 per nm² at 2.15–2.28 Å, La–O 5.6 per nm² at 2.53–2.84 Å", "structure": {"cell_A": [[5.473, 0.0, 0.0], [0.0, 16.184, 0.0], [0.0, 0.0, 53.76]], "symbols": "O O O O O O Bi Bi Mo Mo Bi Bi O O O O O O O O O O O O Bi Bi Mo Mo Bi Bi O O O O O O O O O O O O Bi Bi Mo Mo Bi Bi O O O O O O O O O O O O Bi Bi Mo Mo Bi Bi O O O O O O O O O O O O Bi Bi Mo Mo Bi Bi O O O O O O O O O O O O Bi Bi Mo Mo Bi Bi O O O O O O O O O O O O Bi Bi Mo Mo Bi Bi O O O O O O O O La O Sc Sc O La O O O O La O Sc Sc O La O O O O La O Sc Sc O La O O O O La O Sc Sc O La O O O O La O Sc Sc O La O O O O La O Sc Sc O La O O O O La O Sc Sc O La O O O O La O Sc Sc O La O O O O La O Sc Sc O La O O O O La O Sc Sc O La O O O O La O Sc Sc O La O O O O La O Sc Sc O La O O O O La O Sc Sc O La O O O O La O Sc Sc O La O O", "substrate_atoms": 126, "positions_from_the_learned_potential_A": [[1.39, 3.94, 7.16], [0.9, 16.09, 7.28], [3.59, 8.0, 7.25], [3.85, 11.9, 7.63], [0.73, 13.33, 7.58], [3.81, 5.18, 7.86], [2.24, 14.82, 8.14], [5.08, 6.89, 8.07], [2.51, 4.05, 8.44], [5.3, 12.09, 8.53], [2.87, 9.38, 8.74], [0.13, 1.26, 8.74], [0.44, 10.42, 8.71], [2.94, 2.34, 8.78], [1.53, 4.75, 9.76], [1.91, 12.65, 9.78], [1.55, 16.08, 9.85], [4.35, 7.99, 9.83], [1.62, 8.06, 9.95], [4.31, 16.15, 9.9], [4.7, 12.69, 10.11], [4.22, 4.33, 10.32], [0.61, 2.37, 10.82], [3.39, 10.49, 10.82], [2.8, 1.18, 11.16], [0.12, 9.24, 11.2], [2.81, 12.21, 11.23], [0.11, 4.09, 11.36], [2.71, 6.74, 11.4], [5.45, 14.88, 11.43], [0.56, 5.87, 11.78], [3.24, 13.93, 11.77], [1.5, 11.82, 12.35], [2.05, 3.77, 12.44], [1.56, 0.03, 12.6], [4.35, 8.11, 12.6], [1.61, 8.12, 12.71], [4.28, 0.02, 12.72], [4.77, 3.78, 12.91], [4.2, 11.85, 13.01], [0.51, 13.89, 13.67], [3.34, 5.83, 13.74], [2.75, 14.92, 13.93], [0.08, 6.83, 13.95], [2.84, 4.06, 13.99], [0.1, 12.13, 14.09], [2.81, 9.36, 14.14], [0.02, 1.27, 14.16], [0.6, 10.36, 14.34], [3.25, 2.29, 14.41], [1.47, 4.33, 15.07], [2.03, 12.4, 15.17], [1.55, 16.16, 15.36], [4.35, 8.06, 15.37], [1.61, 8.06, 15.45], [4.28, 16.16, 15.46], [4.77, 12.4, 15.65], [4.2, 4.33, 15.75], [0.51, 2.29, 16.41], [3.34, 10.36, 16.48], [2.75, 1.27, 16.67], [0.08, 9.36, 16.68], [2.84, 12.13, 16.73], [0.1, 4.06, 16.83], [2.81, 6.83, 16.87], [0.02, 14.92, 16.89], [0.6, 5.83, 17.08], [3.25, 13.89, 17.15], [1.47, 11.85, 17.81], [2.03, 3.78, 17.91], [1.55, 0.02, 18.1], [4.35, 8.12, 18.11], [1.61, 8.12, 18.19], [4.28, 0.02, 18.2], [4.77, 3.78, 18.39], [4.2, 11.85, 18.48], [0.51, 13.89, 19.14], [3.34, 5.83, 19.21], [2.75, 14.92, 19.4], [0.08, 6.83, 19.42], [2.84, 4.06, 19.47], [0.1, 12.13, 19.56], [2.81, 9.36, 19.61], [0.02, 1.27, 19.63], [0.6, 10.36, 19.82], [3.25, 2.29, 19.89], [1.47, 4.33, 20.55], [2.03, 12.4, 20.65], [1.51, 16.13, 20.88], [4.34, 8.06, 20.84], [1.58, 8.09, 20.96], [4.29, 16.17, 21.02], [4.79, 12.45, 21.13], [4.22, 4.42, 21.29], [0.49, 2.39, 21.99], [3.35, 10.32, 21.81], [2.72, 1.21, 22.14], [0.03, 9.46, 22.06], [2.91, 12.15, 22.18], [5.28, 3.93, 22.6], [2.88, 6.83, 22.24], [5.36, 14.83, 22.48], [0.91, 5.29, 22.98], [3.31, 13.88, 22.67], [1.69, 11.85, 23.38], [1.56, 3.18, 24.38], [1.39, 0.1, 23.82], [4.36, 8.12, 23.5], [1.65, 7.97, 23.79], [4.15, 16.14, 23.77], [4.21, 2.87, 23.82], [4.48, 11.6, 23.66], [0.29, 13.7, 24.76], [3.97, 5.2, 23.81], [2.44, 15.08, 25.21], [0.24, 6.89, 25.03], [2.86, 4.21, 24.95], [5.4, 11.97, 25.19], [2.97, 9.55, 24.6], [5.21, 1.23, 25.12], [0.8, 10.35, 25.37], [3.6, 3.43, 26.37], [2.19, 5.74, 25.58], [3.37, 8.63, 26.41], [3.48, 0.49, 26.32], [3.87, 11.79, 26.17], [2.64, 0.03, 46.6], [2.64, 3.85, 46.59], [1.88, 14.08, 45.95], [5.02, 1.94, 45.94], [4.41, 3.88, 45.63], [4.41, 0.01, 45.63], [4.21, 14.08, 45.63], [1.82, 1.94, 45.51], [0.68, 15.68, 44.51], [0.68, 12.47, 44.51], [3.5, 0.31, 43.9], [3.49, 3.57, 43.9], [4.66, 14.08, 43.1], [1.29, 1.94, 43.0], [1.79, 3.96, 42.79], [1.79, 16.11, 42.79], [2.33, 14.08, 42.62], [4.47, 1.94, 42.44], [0.16, 15.67, 41.58], [0.16, 12.48, 41.59], [2.9, 0.34, 41.02], [2.9, 3.54, 41.03], [1.73, 14.08, 40.14], [5.07, 1.94, 40.03], [4.55, 3.96, 39.83], [4.55, 16.1, 39.84], [4.02, 14.08, 39.64], [1.89, 1.94, 39.53], [0.72, 15.67, 38.64], [0.72, 12.48, 38.65], [3.46, 0.34, 38.08], [3.46, 3.54, 38.09], [4.63, 14.08, 37.2], [1.28, 1.94, 37.09], [1.81, 3.96, 36.89], [1.81, 16.1, 36.9], [2.34, 14.08, 36.7], [4.46, 1.94, 36.59], [0.16, 15.67, 35.7], [0.16, 12.48, 35.71], [2.9, 0.34, 35.14], [2.9, 3.54, 35.14], [1.73, 14.08, 34.26], [5.07, 1.94, 34.15], [4.55, 3.96, 33.95], [4.55, 16.1, 33.95], [4.02, 14.08, 33.76], [1.89, 1.94, 33.65], [0.72, 15.67, 32.76], [0.72, 12.48, 32.77], [3.47, 0.32, 32.23], [3.45, 3.52, 32.26], [4.62, 14.1, 31.33], [1.31, 1.93, 31.25], [1.83, 3.97, 31.03], [1.83, 16.11, 31.02], [2.34, 14.07, 30.86], [4.48, 1.95, 30.71], [0.21, 15.64, 29.81], [0.14, 12.5, 29.88], [2.95, 0.32, 29.3], [2.97, 3.48, 29.34], [1.72, 14.05, 28.47], [5.1, 1.88, 28.32], [4.69, 4.0, 28.15], [4.59, 16.05, 28.09], [3.97, 14.1, 28.01], [1.94, 1.99, 27.81], [0.9, 15.83, 26.8], [0.82, 12.36, 27.02], [2.64, 8.12, 46.6], [2.64, 11.94, 46.59], [1.88, 5.99, 45.95], [5.02, 10.03, 45.94], [4.41, 11.97, 45.63], [4.41, 8.1, 45.63], [4.21, 5.99, 45.63], [1.82, 10.03, 45.51], [0.68, 7.59, 44.51], [0.68, 4.38, 44.51], [3.5, 8.4, 43.9], [3.49, 11.66, 43.9], [4.66, 5.99, 43.1], [1.29, 10.03, 43.0], [1.79, 12.05, 42.79], [1.79, 8.02, 42.79], [2.33, 5.99, 42.62], [4.47, 10.03, 42.44], [0.16, 7.58, 41.58], [0.16, 4.39, 41.59], [2.9, 8.43, 41.02], [2.9, 11.63, 41.03], [1.73, 5.99, 40.14], [5.07, 10.03, 40.03], [4.55, 12.05, 39.83], [4.55, 8.01, 39.84], [4.02, 5.98, 39.64], [1.89, 10.03, 39.53], [0.72, 7.58, 38.64], [0.72, 4.39, 38.65], [3.46, 8.43, 38.08], [3.46, 11.63, 38.09], [4.63, 5.99, 37.2], [1.28, 10.03, 37.09], [1.81, 12.05, 36.89], [1.81, 8.01, 36.9], [2.34, 5.98, 36.7], [4.46, 10.03, 36.59], [0.16, 7.58, 35.7], [0.16, 4.39, 35.71], [2.9, 8.43, 35.14], [2.9, 11.63, 35.14], [1.73, 5.99, 34.26], [5.07, 10.03, 34.15], [4.55, 12.05, 33.95], [4.55, 8.01, 33.95], [4.02, 5.98, 33.76], [1.89, 10.03, 33.65], [0.72, 7.58, 32.76], [0.72, 4.39, 32.77], [3.44, 8.43, 32.24], [3.45, 11.64, 32.23], [4.62, 6.0, 31.28], [1.29, 10.04, 31.26], [1.81, 12.04, 31.04], [1.79, 8.01, 31.0], [2.32, 5.99, 30.79], [4.46, 10.0, 30.72], [0.1, 7.67, 29.88], [0.14, 4.32, 29.95], [2.85, 8.47, 29.28], [2.84, 11.69, 29.24], [1.79, 5.98, 28.29], [5.03, 10.08, 28.4], [4.54, 12.13, 28.16], [4.49, 8.02, 28.06], [4.1, 5.98, 28.06], [1.77, 10.03, 27.76], [0.73, 7.77, 26.97], [0.96, 4.08, 27.25]], "relaxed_positions_A": [[1.39, 3.94, 7.16], [0.9, 16.09, 7.28], [3.59, 8.0, 7.25], [3.85, 11.9, 7.63], [0.73, 13.33, 7.58], [3.81, 5.18, 7.86], [2.24, 14.82, 8.14], [5.08, 6.89, 8.07], [2.51, 4.05, 8.44], [5.3, 12.09, 8.53], [2.87, 9.38, 8.74], [0.13, 1.26, 8.74], [0.44, 10.42, 8.71], [2.94, 2.34, 8.78], [1.53, 4.75, 9.76], [1.91, 12.65, 9.78], [1.55, 16.08, 9.85], [4.35, 7.99, 9.83], [1.62, 8.06, 9.95], [4.31, 16.15, 9.9], [4.7, 12.69, 10.11], [4.22, 4.33, 10.32], [0.61, 2.37, 10.82], [3.39, 10.49, 10.82], [2.8, 1.18, 11.16], [0.12, 9.24, 11.2], [2.81, 12.21, 11.23], [0.11, 4.09, 11.36], [2.71, 6.74, 11.4], [5.45, 14.88, 11.43], [0.56, 5.87, 11.78], [3.24, 13.93, 11.77], [1.5, 11.82, 12.35], [2.05, 3.77, 12.44], [1.56, 0.03, 12.6], [4.35, 8.11, 12.6], [1.61, 8.12, 12.71], [4.28, 0.02, 12.72], [4.77, 3.78, 12.91], [4.2, 11.85, 13.01], [0.51, 13.89, 13.67], [3.34, 5.83, 13.74], [2.75, 14.92, 13.93], [0.08, 6.83, 13.95], [2.84, 4.06, 13.99], [0.1, 12.13, 14.09], [2.81, 9.36, 14.14], [0.02, 1.27, 14.16], [0.6, 10.36, 14.34], [3.25, 2.29, 14.41], [1.47, 4.33, 15.07], [2.03, 12.4, 15.17], [1.55, 16.16, 15.36], [4.35, 8.06, 15.37], [1.61, 8.06, 15.45], [4.28, 16.16, 15.46], [4.77, 12.4, 15.65], [4.2, 4.33, 15.75], [0.51, 2.29, 16.41], [3.34, 10.36, 16.48], [2.75, 1.27, 16.67], [0.08, 9.36, 16.68], [2.84, 12.13, 16.73], [0.1, 4.06, 16.83], [2.81, 6.83, 16.87], [0.02, 14.92, 16.89], [0.6, 5.83, 17.08], [3.25, 13.89, 17.15], [1.47, 11.85, 17.81], [2.03, 3.78, 17.91], [1.55, 0.02, 18.1], [4.35, 8.12, 18.11], [1.61, 8.12, 18.19], [4.28, 0.02, 18.2], [4.77, 3.78, 18.39], [4.2, 11.85, 18.48], [0.51, 13.89, 19.14], [3.34, 5.83, 19.21], [2.75, 14.92, 19.4], [0.08, 6.83, 19.42], [2.84, 4.06, 19.47], [0.1, 12.13, 19.56], [2.81, 9.36, 19.61], [0.02, 1.27, 19.63], [0.6, 10.36, 19.82], [3.25, 2.29, 19.89], [1.47, 4.33, 20.55], [2.03, 12.4, 20.65], [1.51, 16.12, 20.86], [4.34, 8.04, 20.84], [1.57, 8.08, 20.94], [4.28, 16.17, 21.0], [4.79, 12.43, 21.11], [4.21, 4.44, 21.27], [0.44, 2.39, 22.0], [3.33, 10.31, 21.79], [2.71, 1.18, 22.18], [0.01, 9.44, 22.08], [2.9, 12.14, 22.2], [5.25, 3.94, 22.59], [2.86, 6.83, 22.27], [5.36, 14.83, 22.51], [0.9, 5.28, 22.95], [3.29, 13.88, 22.65], [1.64, 11.85, 23.35], [1.54, 3.16, 24.37], [1.38, 0.09, 23.81], [4.32, 8.12, 23.51], [1.61, 7.96, 23.78], [4.14, 16.15, 23.75], [4.18, 2.86, 23.82], [4.43, 11.61, 23.66], [0.23, 13.71, 24.74], [3.95, 5.18, 23.79], [2.4, 15.07, 25.25], [0.22, 6.89, 25.08], [2.84, 4.19, 24.94], [5.37, 11.97, 25.21], [2.94, 9.55, 24.6], [5.17, 1.25, 25.12], [0.75, 10.35, 25.35], [3.6, 3.42, 26.35], [2.18, 5.74, 25.53], [3.38, 8.64, 26.4], [3.46, 0.5, 26.31], [3.83, 11.76, 26.17], [2.64, 0.03, 46.62], [2.64, 3.86, 46.62], [1.89, 14.09, 45.97], [5.02, 1.95, 45.97], [4.41, 3.88, 45.66], [4.41, 0.01, 45.66], [4.21, 14.08, 45.65], [1.82, 1.95, 45.53], [0.69, 15.69, 44.53], [0.69, 12.48, 44.54], [3.5, 0.31, 43.93], [3.5, 3.57, 43.93], [4.67, 14.08, 43.12], [1.29, 1.95, 43.02], [1.79, 3.96, 42.81], [1.79, 16.11, 42.81], [2.33, 14.08, 42.65], [4.48, 1.95, 42.46], [0.17, 15.68, 41.61], [0.16, 12.48, 41.61], [2.9, 0.35, 41.05], [2.9, 3.54, 41.05], [1.73, 14.08, 40.16], [5.08, 1.94, 40.05], [4.55, 3.97, 39.86], [4.55, 16.1, 39.86], [4.02, 14.08, 39.66], [1.9, 1.94, 39.55], [0.72, 15.68, 38.67], [0.73, 12.48, 38.67], [3.46, 0.35, 38.11], [3.46, 3.54, 38.11], [4.63, 14.08, 37.22], [1.28, 1.94, 37.11], [1.81, 3.97, 36.92], [1.81, 16.1, 36.92], [2.34, 14.08, 36.72], [4.47, 1.94, 36.61], [0.17, 15.68, 35.73], [0.16, 12.48, 35.73], [2.9, 0.35, 35.17], [2.9, 3.54, 35.17], [1.73, 14.08, 34.28], [5.08, 1.94, 34.17], [4.55, 3.97, 33.98], [4.55, 16.1, 33.98], [4.02, 14.08, 33.78], [1.9, 1.94, 33.67], [0.72, 15.68, 32.79], [0.73, 12.48, 32.79], [3.48, 0.32, 32.22], [3.46, 3.54, 32.25], [4.62, 14.1, 31.38], [1.32, 1.93, 31.22], [1.83, 3.97, 31.04], [1.83, 16.11, 31.05], [2.31, 14.08, 30.88], [4.48, 1.96, 30.72], [0.2, 15.66, 29.81], [0.13, 12.51, 29.88], [2.94, 0.29, 29.29], [2.97, 3.51, 29.33], [1.71, 14.06, 28.52], [5.07, 1.88, 28.29], [4.68, 4.01, 28.14], [4.57, 16.04, 28.09], [3.96, 14.1, 27.96], [1.93, 1.98, 27.84], [0.9, 15.82, 26.79], [0.78, 12.37, 26.98], [2.64, 8.13, 46.62], [2.64, 11.95, 46.62], [1.89, 5.99, 45.97], [5.02, 10.04, 45.97], [4.41, 11.97, 45.66], [4.41, 8.1, 45.66], [4.21, 5.99, 45.65], [1.82, 10.04, 45.53], [0.69, 7.6, 44.53], [0.69, 4.38, 44.54], [3.5, 8.4, 43.93], [3.5, 11.67, 43.93], [4.67, 5.99, 43.12], [1.29, 10.04, 43.02], [1.79, 12.05, 42.81], [1.79, 8.02, 42.81], [2.33, 5.99, 42.65], [4.48, 10.04, 42.46], [0.17, 7.59, 41.61], [0.16, 4.39, 41.61], [2.9, 8.44, 41.05], [2.9, 11.63, 41.05], [1.73, 5.99, 40.16], [5.08, 10.04, 40.05], [4.55, 12.06, 39.86], [4.55, 8.01, 39.86], [4.02, 5.99, 39.66], [1.9, 10.04, 39.55], [0.72, 7.59, 38.67], [0.73, 4.39, 38.67], [3.46, 8.44, 38.11], [3.46, 11.63, 38.11], [4.63, 5.99, 37.22], [1.28, 10.04, 37.11], [1.81, 12.06, 36.92], [1.81, 8.01, 36.92], [2.34, 5.99, 36.72], [4.47, 10.04, 36.61], [0.17, 7.59, 35.73], [0.16, 4.39, 35.73], [2.9, 8.44, 35.17], [2.9, 11.63, 35.17], [1.73, 5.99, 34.28], [5.08, 10.04, 34.17], [4.55, 12.06, 33.98], [4.55, 8.01, 33.98], [4.02, 5.99, 33.78], [1.9, 10.04, 33.67], [0.72, 7.59, 32.79], [0.73, 4.39, 32.79], [3.45, 8.41, 32.23], [3.46, 11.66, 32.22], [4.63, 6.0, 31.33], [1.3, 10.05, 31.24], [1.8, 12.04, 31.06], [1.79, 8.01, 31.01], [2.31, 5.99, 30.8], [4.46, 10.0, 30.73], [0.1, 7.67, 29.87], [0.15, 4.33, 29.93], [2.83, 8.46, 29.26], [2.82, 11.71, 29.23], [1.79, 5.97, 28.33], [5.01, 10.09, 28.39], [4.51, 12.13, 28.18], [4.48, 8.02, 28.07], [4.1, 5.98, 28.0], [1.76, 10.03, 27.76], [0.74, 7.78, 26.96], [0.96, 4.08, 27.22]], "largest_force_eV_per_A": 0.017}, "notes_on_the_results": {"warnings": ["Bi₂MoO₆'s bare levels, and so the dipole, are those of its partly filled plane, and may be far from a real surface's. So may the line-up, where the crystals hardly bond.", "The joined cell has rearranged, moving an atom of O in Bi₂MoO₆ by 1.9 Å, and another search could end elsewhere.", "The crystals have begun to react or mix, and the values include that. These atoms have lost at least half of their shortest bonds to their own crystal, and are bonded to the other: 1 O of Bi₂MoO₆ (from Bi to Sc).", "Alone, the slab of Bi₂MoO₆ has rearranged, moving an atom of O by 2.6 Å. Its bare levels are that slab's, and the work is measured against it."]}, "run_times": ["structure search with the learned potential PET-MAD and D3 (266 atoms): 1,417 s on 16 vCPUs (AMD EPYC).", "r²SCAN+rVV10 potentials and edges of a bulk crystal in our DFT code, 2 runs (20 to 36 atoms): 11 s each on 16 vCPUs (AMD EPYC).", "HSE06 band edges of a bulk crystal in our DFT code, 2 runs (20 to 36 atoms): 10 to 47 s each on 60 vCPUs (AMD EPYC).", "r²SCAN+rVV10 relaxation of a slab in our DFT code, 6 runs (126 to 266 atoms): 151 to 4,776 s each on 16 vCPUs (AMD EPYC).", "r²SCAN+rVV10 single point of a slab in our DFT code, 5 runs (126 to 266 atoms): 95 to 638 s each on 16 vCPUs (AMD EPYC, Intel Xeon)."]}